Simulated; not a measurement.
{"formula": "FrSbBrF3", "space_group": "P-1", "property": "Bader charges", "method": {"name": "r²SCAN, with Bader's analysis of the density", "program": "our DFT code", "known_error": "In our tests on over 100 crystals, our DFT code's and VASP's mean charges of an element differed by 0.01 e in the median, and by about 0.3 e at most, in perchlorates, where our DFT code's match a calculation with all the electrons."}, "notes": ["A Bader charge is not an oxidation state: in a salt it's usually smaller, and in an alloy it also counts how the atoms share the space.", "Our own script averages the atoms' charges, and gives any maximum of the density on a bond between two like atoms of a non-metal or metalloid to those atoms.", "The values leave out spin–orbit coupling.", "The remaining notes are on the crystal's structure and ground state.", "Nearly all the compounds of Fr from which the hull is built are copies of like elements' compounds, so a missing competing phase is likelier than usual.", "The gap of a halide in r²SCAN is typically 25 to 35% too narrow, by our tests."], "values": {"mean_charges_e": {"Fr": 0.93, "Sb": 2.06, "Br": -0.69, "F": -0.77}, "mean_basin_volumes_Å3": {"Fr": 42.1, "Sb": 20.1, "Br": 42.1, "F": 16.5}}, "structure": {"cell": {"a": 4.645, "b": 8.194, "c": 9.372, "alpha": 111.96, "beta": 98.64, "gamma": 102.94}, "sites": [["Fr", "2i", 0.0071, 0.1759, 0.3442], ["Sb", "2i", 0.3238, 0.6422, 0.2013], ["Br", "2i", 0.4477, 0.2676, 0.0595], ["F", "2i", 0.2332, 0.2872, 0.7176], ["F", "2i", 0.311, 0.6097, 0.3994], ["F", "2i", 0.3868, 0.9077, 0.3198]], "relaxed_in": "r²SCAN", "starting_structure": "a guess, made by putting other elements into another crystal's structure, with its cell estimated from like compounds, by learned potentials and a fit to DFT's volumes"}, "ground_state": {"method": "r²SCAN", "program": "our DFT code", "energy_above_hull_meV_per_atom": 0, "magnetic_order": "none"}, "run_times": {"this_property": ["Our DFT code, r²SCAN single point with Bader charges (12 atoms, 160 k-points): 22 s on 16 vCPUs (Intel Xeon)."]}}